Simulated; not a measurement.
{"material": "Pm-3m SrTiO₃(110) on Fdd2 Sr₃P₄(010)", "family": "junctions of semiconductors and insulators", "design": {"substrate": "Sr3P4", "film": "SrTiO3", "fit": 1}, "method": "One abrupt interface between two stoichiometric slabs in vacuum, at 0 K, with the film strained to the substrate. Indices are on the axes of each space group's standard setting. Each crystal was relaxed beforehand in r²SCAN+rVV10 in VASP. The learned potential PET-MAD ranked its faces and endings, and with D3 chose the arrangement, and but for magnetic metals and some other magnets set the film's thinning and inner displacements and each slab's far face, which DFT holds as they are. r²SCAN+rVV10 in our DFT code (PAW, 480 eV, dipole correction) relaxed up to 6 Å on each side of the interface, and the same atoms of each slab alone, for up to three pairs of endings. The values are those of the pair with the highest work of separation less the cost of its two cuts, which is the potential's less what the bare slabs gain in DFT. Band edges are those of the unstrained bulk crystals in HSE06, plus any spin–orbit shift from r²SCAN in VASP, lined up by the atoms' potentials in each slab's middle, and followed to the interface along any field there.", "check_against_measurements": {"summary": "The valence offsets were compared with published measurements on 103 pairs, whatever face was measured, and the conduction offsets on 40, many of them derived from measured gaps. They were 0.91 and 0.93 eV off (root mean square). Half of the valence offsets were within 0.38 eV, but 19 missed by over 1 eV, and the worst by 3.9 eV. Sorted afterwards, those with a face that is said to be made neutral by a partly filled plane, or with a warning of a field, did no better than predicting no change, and those with a gap of over 6 eV were about 1.2 eV off. The work and the dipole are unchecked. About a fifth of the library was added after this comparison: most of its magnets, ordered alloys and semimetals, every crystal of over 24 atoms, and those with Pr, Nd or a noble gas.", "properties": {"valence offset": {"bar": "missed, with a mean error in a change of 0.92 eV, against a bar of 0.35 and 1.76 for predicting no change", "least_change_taken_as_resolved": "0.95 eV"}, "conduction offset": {"bar": "missed, with a mean error in a change of 0.70 eV, against a bar of 0.35 and 1.42 for predicting no change", "least_change_taken_as_resolved": "0.95 eV"}}}, "known_limit": "Our DFT code often warns that a k-mesh, which is shifted off Γ, lacks the crystal's symmetry. For 107 bulk crystals with that warning, the HSE06 gaps were within 0.1 eV of VASP's. Its effect on the slabs is untested.", "warnings": ["Nothing tests how far the two crystals would react in time, or whether this interface could be grown. Other faces, endings or oxygen contents can give very different values."], "caution": "Some of these results are doubtful; see the notes after them.", "substrate": {"formula": "Sr3P4", "space_group": "Fdd2", "lattice_lengths_A": [14.271, 17.356, 5.837], "face": "(010)", "cells_in_the_ending": 1, "outer_planes_before_relaxing": "SrP, SrP₂ at 1.4 Å, SrP at 2.8 Å", "on_the_relaxed_bare_face": "each element's outermost atom lies at a depth of 0.0 Å for Sr and 0.0 Å for P", "hse06_gap_eV": 1.5, "r2scan_rvv10_gap_without_spin_orbit_coupling_eV": 1.08, "spin_orbit_coupling_included": true, "bare_ionisation_energy_eV": 3.76, "bare_electron_affinity_eV": 2.26}, "film": {"formula": "SrTiO3", "space_group": "Pm-3m", "lattice_lengths_A": [3.902, 3.902, 3.902], "face": "(110)", "cells_in_the_ending": 1, "outer_planes_before_relaxing": "O, SrTiO at 1.4 Å, O₂ at 2.8 Å (the cut goes through a plane of O₂, and leaves it partly filled, with O)", "on_the_relaxed_bare_face": "each element's outermost atom lies at a depth of 0.0 Å for O, 1.0 Å for Ti and 1.1 Å for Sr", "note": "The lattice lengths are the unstrained crystal's, and the bare levels the strained film's.", "hse06_gap_eV": 3.34, "r2scan_rvv10_gap_without_spin_orbit_coupling_eV": 2.27, "spin_orbit_coupling_included": true, "bare_ionisation_energy_eV": 7.33, "bare_electron_affinity_eV": 4.0}, "fit": "4 cells of SrTiO₃(110) on 2 of Sr₃P₄(010), with [001] along [101], in 83.3 Å² and 224 atoms; the film is strained by +1.0% and −4.2% in the plane and +1.2% along its normal", "values": {"valence_offset_eV": -2.77, "conduction_offset_eV": -0.93, "work_of_separation_J_per_m2": 0.86, "shortest_distance_across_A": 2.33, "interface_dipole_eV": 0.8, "alignment": "staggered (type II), with the lower conduction edge in SrTiO₃ and the higher valence edge in Sr₃P₄"}, "standard_errors": {"valence_offset_eV": 0.2, "conduction_offset_eV": 0.2, "interface_dipole_eV": 0.2}, "definitions": {"valence_offset_eV": "The film's valence edge less the substrate's.", "conduction_offset_eV": "The film's conduction edge less the substrate's.", "work_of_separation_J_per_m2": "The energy to part the interface into two relaxed slabs, with the film still strained.", "shortest_distance_across_A": "The shortest distance between an atom of the substrate and one of the film.", "interface_dipole_eV": "How far joining raises the film's levels against the substrate's, from where a common vacuum level puts them.", "standard_errors": "Rough allowances for tied endings, a field in a slab, charge in r²SCAN's bands or a semimetal's gap on the k-mesh. They aren't statistical, and leave out the method's own error."}, "search": ["the learned potential PET-MAD, with D3's dispersion, relaxed 32 placings, and has a work of separation of 0.99 J/m² for this one", "Sr₃P₄ ends, before relaxing and in one cell of its face, in SrP, SrP₂ at 1.4 Å, SrP at 2.8 Å", "SrTiO₃ ends, before relaxing and in one cell of its face, in O, SrTiO at 1.4 Å, O₂ at 2.8 Å (the cut goes through a plane of O₂, and leaves it partly filled, with O)"], "other_endings": [], "bonding": "shortest distance across 2.33 Å (O–Sr, the film's atom first); contacts within 1.17 times their covalent radii and 0.7 Å of both atoms' shortest: O–Sr 6.0 per nm² at 2.33–2.85 Å, Ti–P 1.2 per nm² at 3.02 Å, Sr–P 2.4 per nm² at 3.21–3.33 Å", "structure": {"cell_A": [[2.919, 7.136, 0.0], [-8.756, 7.136, 0.0], [0.0, 0.0, 60.48]], "symbols": "Sr P P Sr P P Sr Sr P P Sr P P Sr Sr P P Sr P P Sr Sr P P Sr P P Sr Sr P P Sr P P Sr Sr P P Sr P P Sr Sr P P Sr P P Sr Sr P P Sr P P Sr Sr P P Sr P P Sr Sr P P Sr P P Sr Sr P P Sr P P Sr Sr P P Sr P P Sr O Sr Ti O O O Sr Ti O O O Sr Ti O O O Sr Ti O O O Sr Ti O O O Sr Ti O O O Sr Ti O O O Sr Ti O O O Sr Ti O O O Sr Ti O O O Sr Ti O O O Sr Ti O O O Sr Ti O O O Sr Ti O O O Sr Ti O O O Sr Ti O O O Sr Ti O O O Sr Ti O O O Sr Ti O O O Sr Ti O O O Sr Ti O O O Sr Ti O O O Sr Ti O O O Sr Ti O O O Sr Ti O O O Sr Ti O O O Sr Ti O O O Sr Ti O O", "substrate_atoms": 84, "positions_from_the_learned_potential_A": [[-0.11, 0.2, 7.7], [-5.95, 8.42, 7.68], [-7.28, 9.61, 8.99], [-4.4, 10.61, 9.18], [1.49, 4.75, 8.89], [-5.9, 12.97, 10.33], [-0.03, 7.07, 10.44], [-7.28, 10.68, 11.93], [-4.42, 9.38, 12.03], [-5.85, 8.29, 13.34], [-2.94, 7.14, 13.36], [-0.01, 5.98, 13.38], [1.4, 4.88, 14.7], [-1.45, 3.6, 14.78], [-5.83, 7.17, 16.28], [-0.06, 1.31, 16.36], [-4.39, 9.55, 17.68], [1.44, 3.57, 17.7], [-1.47, 4.72, 17.72], [-0.06, 5.83, 19.04], [-5.83, 14.24, 19.12], [-4.37, 10.67, 20.62], [-7.35, 9.39, 20.7], [-0.01, 1.15, 22.02], [-5.86, 7.14, 22.04], [-5.85, 13.12, 22.06], [-1.51, 4.88, 23.38], [1.47, 3.6, 23.46], [0.01, 0.03, 24.96], [-5.89, 8.44, 25.04], [-7.31, 9.55, 26.36], [-4.4, 10.7, 26.38], [1.45, 4.72, 26.4], [-5.89, 12.95, 27.7], [0.0, 7.07, 27.77], [1.42, 3.51, 29.33], [-4.42, 9.49, 29.45], [-5.88, 8.36, 30.73], [-2.91, 7.11, 30.57], [-0.06, 5.99, 30.66], [1.2, 4.86, 32.06], [-1.66, 3.47, 32.07], [-3.03, 7.34, 7.7], [-0.11, 8.42, 7.68], [-1.44, 9.61, 8.99], [-1.49, 3.48, 9.18], [-4.35, 4.75, 8.89], [-2.98, 5.84, 10.33], [-5.87, 7.07, 10.44], [-1.44, 10.68, 11.93], [-1.51, 2.25, 12.03], [-0.01, 8.29, 13.34], [2.9, 7.14, 13.36], [-5.85, 5.98, 13.38], [-4.43, 4.88, 14.7], [-4.37, 10.74, 14.78], [0.01, 7.17, 16.28], [-2.97, 8.44, 16.36], [-1.47, 2.42, 17.68], [-1.48, 10.7, 17.7], [-4.39, 11.85, 17.72], [-5.89, 5.83, 19.04], [-2.91, 7.1, 19.12], [-1.45, 3.54, 20.62], [-1.51, 9.39, 20.7], [-2.93, 8.29, 22.02], [-0.02, 7.14, 22.04], [-2.93, 5.98, 22.06], [-4.43, 12.01, 23.38], [-4.37, 3.6, 23.46], [-2.91, 7.17, 24.96], [-0.06, 8.44, 25.04], [-1.47, 9.55, 26.36], [-1.48, 3.57, 26.38], [-4.39, 4.72, 26.4], [-2.97, 5.82, 27.7], [-5.82, 7.15, 27.83], [-1.5, 10.7, 29.36], [-1.49, 2.19, 29.26], [-0.01, 8.26, 30.61], [-5.88, 14.15, 30.64], [-5.8, 6.11, 30.67], [-4.51, 5.22, 32.24], [-4.5, 11.15, 32.23], [-6.03, 10.08, 52.8], [-2.7, 6.87, 51.68], [-4.72, 9.56, 51.77], [-5.04, 7.66, 51.94], [-3.05, 9.05, 50.42], [-5.6, 9.88, 50.21], [-5.23, 7.7, 48.89], [-1.97, 8.62, 48.95], [-2.62, 6.82, 48.94], [-5.74, 9.94, 47.54], [-3.19, 9.05, 47.54], [-2.64, 6.82, 46.15], [-4.47, 9.5, 46.15], [-5.2, 7.71, 46.15], [-3.19, 9.05, 44.75], [-5.74, 9.94, 44.75], [-5.2, 7.71, 43.35], [-1.91, 8.61, 43.35], [-2.64, 6.82, 43.35], [-5.74, 9.94, 41.96], [-3.19, 9.05, 41.96], [-2.64, 6.82, 40.56], [-4.47, 9.5, 40.56], [-5.2, 7.71, 40.56], [-3.25, 9.0, 39.07], [-5.77, 10.0, 39.22], [-5.23, 7.65, 37.79], [-1.94, 8.62, 37.76], [-2.51, 6.79, 37.61], [-5.51, 9.93, 36.58], [-2.98, 9.04, 36.19], [-2.68, 6.84, 34.93], [-4.62, 9.51, 35.1], [-5.1, 7.67, 34.93], [-5.84, 10.07, 33.9], [-7.49, 6.52, 52.8], [-1.24, 10.44, 51.68], [-6.18, 5.99, 51.77], [-3.58, 11.22, 51.94], [-4.51, 5.48, 50.42], [-7.06, 6.32, 50.21], [-3.77, 11.27, 48.89], [-3.43, 5.05, 48.95], [-1.17, 10.39, 48.94], [-7.2, 6.38, 47.54], [-4.65, 5.48, 47.54], [-1.18, 10.39, 46.15], [-5.93, 5.93, 46.15], [-3.74, 11.28, 46.15], [-4.65, 5.48, 44.75], [-7.2, 6.38, 44.75], [-3.74, 11.28, 43.35], [-3.37, 5.04, 43.35], [-1.18, 10.39, 43.35], [-7.2, 6.38, 41.96], [-4.65, 5.48, 41.96], [-1.18, 10.39, 40.56], [-5.93, 5.93, 40.56], [-3.74, 11.28, 40.56], [-4.62, 5.55, 39.12], [-7.2, 6.35, 39.15], [-3.73, 11.3, 37.84], [-3.42, 5.04, 37.76], [-1.24, 10.42, 37.85], [-7.08, 6.23, 36.37], [-4.48, 5.44, 36.25], [-1.18, 10.46, 35.02], [-6.09, 5.92, 34.8], [-3.54, 11.15, 34.69], [-7.42, 6.38, 33.71], [-0.92, 8.3, 52.8], [-6.34, 12.22, 51.68], [0.38, 7.78, 51.77], [0.07, 5.87, 51.94], [2.06, 7.27, 50.42], [-0.5, 8.1, 50.21], [-0.13, 5.92, 48.89], [-5.62, 13.97, 48.95], [-6.27, 12.17, 48.94], [-0.64, 8.16, 47.54], [1.92, 7.27, 47.54], [-6.29, 12.17, 46.15], [0.64, 7.71, 46.15], [-0.09, 5.93, 46.15], [1.92, 7.27, 44.75], [-0.64, 8.16, 44.75], [-0.09, 5.93, 43.35], [-5.56, 13.96, 43.35], [-6.29, 12.17, 43.35], [-0.64, 8.16, 41.96], [1.92, 7.27, 41.96], [-6.29, 12.17, 40.56], [0.64, 7.71, 40.56], [-0.09, 5.93, 40.56], [1.92, 7.28, 39.1], [-0.66, 8.16, 39.18], [-0.1, 5.95, 37.83], [-5.58, 13.96, 37.71], [-6.32, 12.2, 37.71], [-0.36, 8.34, 36.5], [2.15, 7.36, 36.21], [-6.36, 12.23, 35.07], [0.46, 7.8, 34.98], [-0.01, 5.97, 35.18], [-0.83, 8.29, 33.89], [-2.38, 4.73, 52.8], [-7.8, 8.66, 51.68], [-1.08, 4.21, 51.77], [-1.39, 2.3, 51.94], [0.6, 3.7, 50.42], [-1.96, 4.53, 50.21], [-1.59, 2.35, 48.89], [-7.08, 10.4, 48.95], [-7.73, 8.6, 48.94], [-2.1, 4.59, 47.54], [0.46, 3.7, 47.54], [-7.75, 8.61, 46.15], [-0.82, 4.15, 46.15], [-1.55, 2.36, 46.15], [0.46, 3.7, 44.75], [-2.1, 4.59, 44.75], [-1.55, 2.36, 43.35], [-7.02, 10.39, 43.35], [-7.75, 8.61, 43.35], [-2.1, 4.59, 41.96], [0.46, 3.7, 41.96], [-7.75, 8.61, 40.56], [-0.82, 4.15, 40.56], [-1.55, 2.36, 40.56], [0.43, 3.69, 39.09], [-2.1, 4.62, 39.2], [-1.54, 2.33, 37.92], [-7.04, 10.38, 37.8], [-7.64, 8.58, 37.75], [-1.98, 4.31, 36.52], [0.66, 3.59, 36.2], [-7.68, 8.61, 34.94], [-0.9, 4.17, 35.1], [-1.21, 2.32, 34.44], [-2.13, 4.75, 33.92]], "relaxed_positions_A": [[-0.11, 0.2, 7.7], [-5.95, 8.42, 7.68], [-7.28, 9.61, 8.99], [-4.4, 10.61, 9.18], [1.49, 4.75, 8.89], [-5.9, 12.97, 10.33], [-0.03, 7.07, 10.44], [-7.28, 10.68, 11.93], [-4.42, 9.38, 12.03], [-5.85, 8.29, 13.34], [-2.94, 7.14, 13.36], [-0.01, 5.98, 13.38], [1.4, 4.88, 14.7], [-1.45, 3.6, 14.78], [-5.83, 7.17, 16.28], [-0.06, 1.31, 16.36], [-4.39, 9.55, 17.68], [1.44, 3.57, 17.7], [-1.47, 4.72, 17.72], [-0.06, 5.83, 19.04], [-5.83, 14.24, 19.12], [-4.37, 10.67, 20.62], [-7.35, 9.39, 20.7], [-0.01, 1.15, 22.02], [-5.86, 7.14, 22.04], [-5.85, 13.12, 22.06], [-1.51, 4.88, 23.38], [1.47, 3.6, 23.46], [0.01, 0.03, 24.96], [-5.89, 8.44, 25.04], [-7.31, 9.55, 26.36], [-4.4, 10.7, 26.38], [1.45, 4.72, 26.4], [-5.88, 12.96, 27.7], [0.0, 7.08, 27.76], [1.41, 3.53, 29.31], [-4.46, 9.5, 29.47], [-5.91, 8.34, 30.75], [-2.95, 7.13, 30.54], [-0.07, 5.99, 30.67], [1.18, 4.87, 32.1], [-1.67, 3.51, 32.02], [-3.03, 7.34, 7.7], [-0.11, 8.42, 7.68], [-1.44, 9.61, 8.99], [-1.49, 3.48, 9.18], [-4.35, 4.75, 8.89], [-2.98, 5.84, 10.33], [-5.87, 7.07, 10.44], [-1.44, 10.68, 11.93], [-1.51, 2.25, 12.03], [-0.01, 8.29, 13.34], [2.9, 7.14, 13.36], [-5.85, 5.98, 13.38], [-4.43, 4.88, 14.7], [-4.37, 10.74, 14.78], [0.01, 7.17, 16.28], [-2.97, 8.44, 16.36], [-1.47, 2.42, 17.68], [-1.48, 10.7, 17.7], [-4.39, 11.85, 17.72], [-5.89, 5.83, 19.04], [-2.91, 7.1, 19.12], [-1.45, 3.54, 20.62], [-1.51, 9.39, 20.7], [-2.93, 8.29, 22.02], [-0.02, 7.14, 22.04], [-2.93, 5.98, 22.06], [-4.43, 12.01, 23.38], [-4.37, 3.6, 23.46], [-2.91, 7.17, 24.96], [-0.06, 8.44, 25.04], [-1.47, 9.55, 26.36], [-1.48, 3.57, 26.38], [-4.39, 4.72, 26.4], [-2.96, 5.82, 27.7], [-5.82, 7.15, 27.81], [-1.5, 10.7, 29.33], [-1.53, 2.21, 29.28], [-0.04, 8.26, 30.65], [-5.91, 14.18, 30.63], [-5.82, 6.1, 30.68], [-4.53, 5.24, 32.28], [-4.52, 11.11, 32.18], [-6.01, 10.08, 52.79], [-2.68, 6.87, 51.67], [-4.7, 9.55, 51.76], [-5.02, 7.65, 51.92], [-3.03, 9.04, 50.41], [-5.58, 9.88, 50.2], [-5.21, 7.69, 48.88], [-1.95, 8.61, 48.94], [-2.6, 6.81, 48.93], [-5.72, 9.94, 47.53], [-3.17, 9.05, 47.53], [-2.62, 6.82, 46.13], [-4.45, 9.49, 46.13], [-5.18, 7.71, 46.13], [-3.17, 9.05, 44.74], [-5.72, 9.94, 44.74], [-5.18, 7.71, 43.34], [-1.89, 8.6, 43.34], [-2.62, 6.82, 43.34], [-5.72, 9.94, 41.95], [-3.17, 9.05, 41.95], [-2.62, 6.82, 40.55], [-4.45, 9.49, 40.55], [-5.18, 7.71, 40.55], [-3.23, 8.99, 39.08], [-5.75, 10.0, 39.23], [-5.21, 7.64, 37.76], [-1.92, 8.61, 37.74], [-2.5, 6.78, 37.62], [-5.5, 9.92, 36.6], [-2.97, 9.03, 36.21], [-2.69, 6.82, 34.92], [-4.61, 9.51, 35.1], [-5.1, 7.67, 34.94], [-5.84, 10.08, 33.94], [-7.47, 6.51, 52.79], [-1.22, 10.43, 51.67], [-6.16, 5.98, 51.76], [-3.56, 11.22, 51.92], [-4.49, 5.48, 50.41], [-7.04, 6.31, 50.2], [-3.75, 11.26, 48.88], [-3.41, 5.04, 48.94], [-1.15, 10.38, 48.93], [-7.18, 6.37, 47.53], [-4.63, 5.48, 47.53], [-1.16, 10.38, 46.13], [-5.91, 5.92, 46.13], [-3.72, 11.28, 46.13], [-4.63, 5.48, 44.74], [-7.18, 6.37, 44.74], [-3.72, 11.28, 43.34], [-3.35, 5.03, 43.34], [-1.16, 10.38, 43.34], [-7.18, 6.37, 41.95], [-4.63, 5.48, 41.95], [-1.16, 10.38, 40.55], [-5.91, 5.92, 40.55], [-3.72, 11.28, 40.55], [-4.6, 5.54, 39.13], [-7.18, 6.34, 39.16], [-3.7, 11.29, 37.82], [-3.39, 5.02, 37.74], [-1.22, 10.41, 37.87], [-7.07, 6.23, 36.39], [-4.47, 5.43, 36.27], [-1.17, 10.46, 34.97], [-6.08, 5.91, 34.77], [-3.54, 11.14, 34.71], [-7.44, 6.36, 33.73], [-0.9, 8.29, 52.79], [-6.32, 12.22, 51.67], [0.4, 7.77, 51.76], [0.09, 5.87, 51.92], [2.08, 7.26, 50.41], [-0.48, 8.09, 50.2], [-0.11, 5.91, 48.88], [-5.6, 13.96, 48.94], [-6.25, 12.17, 48.93], [-0.62, 8.15, 47.53], [1.94, 7.26, 47.53], [-6.27, 12.17, 46.13], [0.66, 7.71, 46.13], [-0.07, 5.92, 46.13], [1.94, 7.26, 44.74], [-0.62, 8.15, 44.74], [-0.07, 5.92, 43.34], [-5.54, 13.95, 43.34], [-6.27, 12.17, 43.34], [-0.62, 8.15, 41.95], [1.94, 7.26, 41.95], [-6.27, 12.17, 40.55], [0.66, 7.71, 40.55], [-0.07, 5.92, 40.55], [1.94, 7.26, 39.11], [-0.64, 8.15, 39.19], [-0.07, 5.95, 37.82], [-5.55, 13.96, 37.69], [-6.31, 12.19, 37.71], [-0.35, 8.34, 36.51], [2.15, 7.36, 36.23], [-6.36, 12.23, 35.06], [0.45, 7.81, 34.97], [-0.01, 5.96, 35.2], [-0.89, 8.27, 33.92], [-2.36, 4.72, 52.79], [-7.78, 8.65, 51.67], [-1.06, 4.2, 51.76], [-1.37, 2.3, 51.92], [0.62, 3.69, 50.41], [-1.93, 4.53, 50.2], [-1.56, 2.34, 48.88], [-7.06, 10.4, 48.94], [-7.71, 8.6, 48.93], [-2.07, 4.59, 47.53], [0.48, 3.69, 47.53], [-7.73, 8.6, 46.13], [-0.8, 4.14, 46.13], [-1.53, 2.36, 46.13], [0.48, 3.69, 44.74], [-2.07, 4.59, 44.74], [-1.53, 2.36, 43.34], [-7.0, 10.38, 43.34], [-7.73, 8.6, 43.34], [-2.07, 4.59, 41.95], [0.48, 3.69, 41.95], [-7.73, 8.6, 40.55], [-0.8, 4.14, 40.55], [-1.53, 2.36, 40.55], [0.45, 3.69, 39.1], [-2.08, 4.62, 39.21], [-1.51, 2.32, 37.9], [-7.02, 10.38, 37.79], [-7.62, 8.57, 37.78], [-1.96, 4.31, 36.54], [0.67, 3.57, 36.2], [-7.69, 8.6, 34.87], [-0.89, 4.17, 35.08], [-1.24, 2.29, 34.46], [-2.14, 4.73, 33.95]], "largest_force_eV_per_A": 0.035}, "notes_on_the_results": {"warnings": ["The slab of Sr₃P₄ carries a field, by which its levels are put 0.14 eV higher at the interface than in its middle. The values are less sure for that.", "SrTiO₃'s bare levels, and so the dipole, are those of its partly filled plane, and may be far from a real surface's. So may the line-up, where the crystals hardly bond.", "In r²SCAN's narrower gaps the two crystals' bands overlap, so charge that passes between them may make the offsets too small."]}, "run_times": ["structure search with the learned potential PET-MAD and D3 (224 atoms): 469 s on 16 vCPUs (AMD EPYC).", "r²SCAN+rVV10 potentials and edges of a bulk crystal in our DFT code, 2 runs (5 to 14 atoms): 4 to 8 s each on 16 vCPUs (AMD EPYC).", "HSE06 band edges of a bulk crystal in our DFT code, 2 runs (5 to 14 atoms): 5 to 17 s each on 16 vCPUs (AMD EPYC, Intel Xeon).", "r²SCAN+rVV10 relaxation of a slab in our DFT code, 3 runs (84 to 224 atoms): 46 to 1,142 s each on 16 vCPUs (AMD EPYC, Intel Xeon).", "r²SCAN+rVV10 single point of a slab in our DFT code, 3 runs (84 to 224 atoms): 89 to 462 s each on 16 vCPUs (Intel Xeon)."]}